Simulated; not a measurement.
{"formula": "RbAlTiO4", "space_group": "Pna2_1", "property": "effective masses", "method": {"name": "r²SCAN without spin–orbit coupling or phonons, as the bare bands' conductivity masses, averaged over each edge's carriers at 300 K", "program": "The DFT code and BoltzTraP2 26.3.1"}, "notes": ["A carrier's mass is the harmonic mean over directions.", "The distance to the next band is the least at one k-point, among the states within 0.1 eV of the edge.", "A density-of-states mass gives the effective density of states at 300 K, and can lie under the conductivity mass where a band isn't parabolic.", "Coordinates of k are in the reciprocal axes of the conventional cell.", "The remaining notes are on the crystal's structure and ground state.", "In a wide-gap oxide of Ti, V, Nb, Ta, Mo or W, the gap in r²SCAN is typically 0 to 15% below the measured edge of absorption, by our tests."], "caution": "Some of these results are doubtful; see the notes after them.", "structure": {"cell": {"a": 8.823, "b": 9.625, "c": 5.619}, "sites": [["Rb", "4a", -0.0015, 0.2128, 0], ["Al", "4a", 0.2002, 0.5822, 0.0265], ["Ti", "4a", 0.1994, 0.4209, 0.5266], ["O", "4a", 0.0024, 0.5712, 0.0187], ["O", "4a", 0.227, 0.9608, 0.7318], ["O", "4a", 0.2287, 0.0475, 0.2406], ["O", "4a", 0.2467, 0.749, 0.1266]], "relaxed_in": "r²SCAN", "starting_structure": "a guess, made by putting other elements into another crystal's structure, and relaxing or resizing it with learned potentials"}, "values": {"electron_mass_mₑ": 6.4, "electron_masses_by_direction_mₑ": {"along c": 5.6, "along a": 6.5, "along b": 7.5}, "electron_density_of_states_mass_mₑ": 3.3, "effective_density_of_conduction_states_at_300_K_per_cm3": 1.5e+20, "conduction_bottom_at": "Γ", "distance_to_the_next_conduction_band_eV": 0.0, "hole_mass_mₑ": 7.4, "hole_masses_by_direction_mₑ": {"along a": 3.0, "along b": 19, "along c": 45}, "hole_density_of_states_mass_mₑ": 11, "effective_density_of_valence_states_at_300_K_per_cm3": 8.9e+20, "valence_top_at": "near k = (0, 0.01, 0.19)", "distance_to_the_next_valence_band_eV": 0.0}, "ground_state": {"method": "r²SCAN", "program": "dft", "energy_above_hull_meV_per_atom": 5, "magnetic_order": "none"}, "notes_on_the_results": {"notes": ["The valence band comes within 0.02 eV of its top at Γ too.", "The remaining notes are on the crystal's structure and ground state.", "The crystal lies 5 meV per atom above another structure of this formula, one from our own calculations in space group P6_3."], "on_the_method": {"known_error": "We have no test on bands as narrow as its electrons' and holes', whose masses depend strongly on the functional, and whose real carriers often hop as small polarons."}}, "run_times": {"this_property": ["r²SCAN single point with band energies, 6 runs (28 atoms, 24 k-points): from 14 s (bands at 26 k-points) to 86 s (bands at 320 k-points) on 16 vCPUs (Intel Xeon), summing to 4.7 min.", "r²SCAN single point with band energies (28 atoms, 24 k-points, bands at 1 k-point): 20 s on 4 vCPUs (Intel Xeon).", "BoltzTraP2, band interpolation and Boltzmann transport (28 atoms, 17 bands, 369 irreducible k-points): 14 s on 4 vCPUs (AMD EPYC).", "Together these used 77 vCPU-minutes."]}}